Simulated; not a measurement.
{"series": "On bare hexagonal La₂O₃(0001), a reagent converts the oxide: one La atom leaves with F ligands, and the rest of the reagent stays", "what_changes": "the reagent", "about": "These values are gathered from the members' own records, and the series may have further members that aren't given here. A pair of members is compared in the methods that have both. The methods disagree on it if two put it in opposite orders, each by more than any stated margin, and it's otherwise too close to tell if one is within that margin. Signs are counted likewise. A percentage is null where the mean size is within the margin. Agreement between methods doesn't show that they're right.", "quantities": [{"quantity": "the energy of the conversion, in eV", "methods_and_checks": ["A model of a step in thermal atomic layer etching. Materials and reagents are varied systematically, so this pair needn't be a known or workable etch. Each value is the energy of its equation's right side less the left, so a large positive one is a very unfavourable step. What isn't in square brackets is a gas. Each gas is the one written molecule, though some would condense or form dimers, as those of Al and Ga do strongly. A conversion counts from the free reagent and the bare surface, so it includes the binding of all that stays. The merely adsorbed reagent may lie far lower, so a negative value doesn't show that the oxide is etched. Plane-wave PAW DFT, with no zero-point terms. Learned potentials proposed the structures, r²SCAN+rVV10 converged them, and any other method is a single point on those. RPBE has no dispersion term, so can put a state that dispersion binds, as it does a large adsorbed molecule, far too high. This sort of step hasn't been checked against measurements on surfaces. With two or more ligands on the atom, one search alone can miss a far lower form. "], "members": [{"member": "BF₃", "note": "[surface] + BF₃ → [converted surface] + LaF₃.", "r²SCAN+rVV10": 1.64, "HSE06-D3(BJ)": 1.8, "rev-vdW-DF2": 1.4, "RPBE": 0.59, "ωB97M-V": 1.9}, {"member": "MoF₆", "note": "[surface] + MoF₆ → [converted surface, 3 F] + LaF₃. In the converted surface, 1 of the surface's own O has changed site. That state's energy includes this, on which the methods can differ much.", "r²SCAN+rVV10": -4.4, "HSE06-D3(BJ)": -4.6, "rev-vdW-DF2": -4.19, "RPBE": -4.53, "ωB97M-V": -4.73}, {"member": "NbF₅", "note": "[surface] + NbF₅ → [converted surface, 2 F] + LaF₃.", "r²SCAN+rVV10": -1.93, "HSE06-D3(BJ)": -1.95, "rev-vdW-DF2": -1.8, "RPBE": -2.02, "ωB97M-V": -1.93}, {"member": "SiF₄", "note": "[surface] + SiF₄ → [converted surface, 1 F] + LaF₃. In the converted surface, 1 of the surface's own O has changed site. That state's energy includes this, on which the methods can differ much.", "r²SCAN+rVV10": 0.78, "HSE06-D3(BJ)": 0.79, "rev-vdW-DF2": 0.6, "RPBE": 0.01, "ωB97M-V": 0.79}, {"member": "TiF₄", "note": "[surface] + TiF₄ → [converted surface, 1 F] + LaF₃.", "r²SCAN+rVV10": 0.24, "HSE06-D3(BJ)": 0.3, "rev-vdW-DF2": 0.25, "RPBE": -0.05, "ωB97M-V": 0.3}, {"member": "WF₆", "note": "[surface] + WF₆ → [converted surface, 3 F] + LaF₃.", "r²SCAN+rVV10": -3.74, "HSE06-D3(BJ)": -3.83, "rev-vdW-DF2": -3.56, "RPBE": -3.71, "ωB97M-V": -3.85}], "agreement": {"margin": 0.03, "all methods but RPBE": {"on_each_member's_sign": {"agree": 6, "disagree": 0}, "on_each_pair's_order": {"agree": 15, "disagree": 0}}, "all methods": {"on_each_member's_sign": {"agree": 4, "disagree": 1, "too_close_to_tell": 1}, "on_each_pair's_order": {"agree": 15, "disagree": 0}}, "HSE06-D3(BJ) against r²SCAN+rVV10": {"on_each_member's_sign": {"agree": 6, "disagree": 0}, "on_each_pair's_order": {"agree": 15, "disagree": 0}, "mean_difference": -0.0133, "mean_absolute_difference_as_percent_of_the_mean_size": 4.2, "mean_absolute_difference_in_changes_between_members_as_percent_of_their_mean_size": 5.0}, "rev-vdW-DF2 against r²SCAN+rVV10": {"on_each_member's_sign": {"agree": 6, "disagree": 0}, "on_each_pair's_order": {"agree": 15, "disagree": 0}, "mean_difference": 0.0183, "mean_absolute_difference_as_percent_of_the_mean_size": 7.5, "mean_absolute_difference_in_changes_between_members_as_percent_of_their_mean_size": 7.5}, "ωB97M-V against r²SCAN+rVV10": {"on_each_member's_sign": {"agree": 6, "disagree": 0}, "on_each_pair's_order": {"agree": 15, "disagree": 0}, "mean_difference": -0.0183, "mean_absolute_difference_as_percent_of_the_mean_size": 6.0, "mean_absolute_difference_in_changes_between_members_as_percent_of_their_mean_size": 7.6}, "RPBE against r²SCAN+rVV10": {"on_each_member's_sign": {"agree": 4, "disagree": 1, "too_close_to_tell": 1}, "on_each_pair's_order": {"agree": 15, "disagree": 0}, "mean_difference": -0.383, "mean_absolute_difference_as_percent_of_the_mean_size": 18.5, "mean_absolute_difference_in_changes_between_members_as_percent_of_their_mean_size": 16.5}}}]}